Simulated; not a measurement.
{"formula": "PdCm2O4", "space_group": "Cmce", "property": "magnetic ground state among collinear orders", "method": {"name": "r²SCAN", "program": "dft", "known_error": "On compounds of Ce, Yb and the actinides in our tests, it told rightly whether a magnet has a net moment or is an antiferromagnet in 29 of 41, and gave moments to 30 of 43 that have no magnetic order."}, "notes": ["The moments are spins alone, and a site's is that within a sphere whose radius is about 0.4 of its atom's shortest bond.", "The values with spin–orbit coupling rest on a further run, with no atom moved and the spins started along c. All the others leave it out.", "Nearly all the compounds of Cm from which the hull is built are copies of like elements' compounds, so a missing competing phase is likelier than usual.", "The fillings of the 5f orbitals in these states weren't compared, so some of the difference between them may not be a coupling of the spins.", "Without a U, r²SCAN can turn an insulating oxide or halide with moments into a metal.", "r²SCAN can choose the wrong magnetic order in a metal."], "caution": "Some of these results are doubtful; see the notes after them.", "structure": {"cell": {"a": 12.463, "b": 5.646, "c": 5.641}, "sites": [["Pd", "4a", 0, 0, 0], ["Cm", "8d", 0.3449, 0, 0], ["O", "8e", 0.25, 0.2391, 0.25], ["O", "8f", 0, 0.189, 0.689]], "relaxed_in": "r²SCAN", "starting_structure": "a guess, made by putting other elements into another crystal's structure, with its cell estimated from like compounds, by learned potentials and a fit to DFT's volumes"}, "values": {"magnetic_order": "antiferromagnetic", "kind_of_order_is_decided_in_this_method": true, "net_moment_μB_per_formula_unit": 0.0, "site_moments_μB": {"Cm": [6.3, -6.3]}, "with_spin_orbit": {"sizes_of_spin_moments_μB": {"Cm": 6.1}}, "without_it_on_the_same_k_points": {"sizes_of_spin_moments_μB": {"Cm": 6.29}}, "list_of_orders": [{"order": "the ground state's order (spins opposed in all of the Cm–Cm pairs at 3.69 Å and all at 3.85 Å)", "energy_meV_per_magnetic_atom": -25}, {"order": "spins opposed in all of the Cm–Cm pairs at 3.69 Å and none at 3.85 Å", "energy_meV_per_magnetic_atom": -23}, {"order": "spins opposed in half of the Cm–Cm pairs at 3.69 Å and all at 3.85 Å", "energy_meV_per_magnetic_atom": -22}, {"order": "spins opposed in half of the Cm–Cm pairs at 3.69 Å and none at 3.85 Å", "energy_meV_per_magnetic_atom": -16.3}, {"order": "parallel spins", "energy_meV_per_magnetic_atom": 0}]}, "ground_state": {"method": "r²SCAN", "program": "dft", "energy_above_hull_meV_per_atom": 11}, "notes_on_the_results": {"notes": ["By their coarse meshes of k-points, the list's energies can be several meV off.", "Spins are opposed in all of the Cm–Cm pairs at 3.68 Å and in all at 3.87 Å. The spins form alternating (100) layers, 2.4 to 3.9 Å apart.", "This is the lowest state found from 11 collinear starts. The list's distances and energies, per Cm, are from rougher runs with fewer k-points, on the structure relaxed from parallel spins. With the two compared states relaxed and with the full k-points, this state lies 26 meV per Cm below parallel spins. The list leaves out further states, from −2.1 up.", "Spin–orbit coupling takes the ground state's density of states at the Fermi level from 0.22 to 0.48 per eV per atom."]}}